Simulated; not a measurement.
{"material": "Fddd TiGe₂(111) on P4/nmm PrOI(001)", "family": "metals on semiconductors and insulators", "design": {"substrate": "PrOI", "film": "TiGe2", "fit": 1}, "method": "One abrupt interface between two stoichiometric slabs in vacuum, at 0 K, with the film strained to the substrate. Indices are on the axes of each space group's standard setting. Each crystal was relaxed beforehand in r²SCAN+rVV10 in VASP. The learned potential PET-MAD ranked its faces and endings, and with D3 chose the arrangement, and but for magnetic metals and some other magnets set the film's thinning and inner displacements and each slab's far face, which DFT holds as they are. r²SCAN+rVV10 in our DFT code (PAW, 480 eV, dipole correction) relaxed up to 6 Å on each side of the interface, and the same atoms of each slab alone, for up to three pairs of endings. The values are those of the pair with the highest work of separation less the cost of its two cuts, which is the potential's less what the bare slabs gain in DFT. Band edges are those of the unstrained bulk crystals in HSE06, plus any spin–orbit shift from r²SCAN in VASP, lined up by the atoms' potentials in each slab's middle, and followed to the interface along any field there.", "check_against_measurements": {"summary": "The barriers were compared with published measurements on 249 pairs, whatever face was measured and with a pair's two barriers related by its measured gap, and were 0.45 eV off for electrons and 0.53 for holes (root mean square), with the largest misses on wide gaps. Their differences between two substrates under one metal beat predicting none, though for electrons only narrowly without the gaps of over 5 eV, but those between two metals on one substrate didn't: they were 0.44 eV off against 0.38, though 70% of those measured at 0.2 eV or more had the right sign. The works were compared with those of 62 pairs, mostly from liquid drops on ceramics or glass and then raised by 28% (the median by which the solid metals' calculated surface energies exceed their liquids' measured surface tensions), and were 0.76 J/m² too high on average, most of all on nitrides, SiC and diamond, and their differences were worse than predicting none (1.04 against 0.54 J/m²). The dipole is unchecked. Where two metals' barriers were calculated to differ by 0.65 eV or more, the measured difference was typically a third of that, so a ranking of metals is the calculation's, and may not hold in real contacts. The 25 electron barriers that were calculated at 0.6 eV or less, with 1.5 eV or more for holes, were 0.5 eV too low on average. About a fifth of the library was added after this comparison: most of its magnets, ordered alloys and semimetals, every crystal of over 24 atoms, and those with Pr, Nd or a noble gas. Eleven electron barriers with those metals, seven of them Cr's, were then 0.77 eV off, or 0.43 without Cr on BN, which was 2.2 eV too low. Three more were stopped unfinished.", "properties": {"electron barrier": {"bar": "missed, with an error in a change of substrate of 0.63 eV, against a bar of 0.40 and 1.31 for predicting no change", "least_change_taken_as_resolved": "0.65 eV"}, "hole barrier": {"bar": "missed, with an error in a change of substrate of 0.80 eV, against a bar of 0.40 and 1.71 for predicting no change", "least_change_taken_as_resolved": "0.8 eV"}}, "failed": {"a barrier's change between two metals on one substrate": "an error of 0.44 eV, against a bar of 0.40 and 0.38 for predicting no change", "work of separation": "an error in a change of 1.04 J/m², against a bar of 0.45 and 0.54 for predicting no change"}}, "known_limit": "Against measurements of liquid metals on crystals with a gap, this method's works of separation did worse than predicting no change. They are those of ideal, clean faces, and can be many times the measured ones, above all on diamond, SiC and nitrides.", "warnings": ["The 4f electrons of Pr are held in the core, as for a trivalent atom, by pslibrary's PAW files with an added f projector that was set by agreement with VASP.", "In real PrOI, 4f levels can lie inside this gap, which may then be narrower by over 1 eV, with a higher valence edge, and neither code has them.", "Nothing tests how far the two crystals would react in time, or whether this interface could be grown. Other faces, endings or oxygen contents can give very different values."], "substrate": {"formula": "PrOI", "space_group": "P4/nmm", "lattice_lengths_A": [4.105, 4.105, 9.232], "face": "(001)", "cells_in_the_ending": 1, "outer_planes_before_relaxing": "I, Pr at 1.9 Å", "on_the_relaxed_bare_face": "each element's outermost atom lies at a depth of 0.0 Å for I, 1.9 Å for Pr and 3.1 Å for O", "hse06_gap_eV": 4.32, "r2scan_rvv10_gap_without_spin_orbit_coupling_eV": 4.03, "spin_orbit_coupling_included": true, "bare_ionisation_energy_eV": 6.76, "bare_electron_affinity_eV": 2.44}, "film": {"formula": "TiGe2", "space_group": "Fddd", "lattice_lengths_A": [5.016, 8.589, 8.74], "face": "(111)", "cells_in_the_ending": 1, "outer_planes_before_relaxing": "Ge, Ge at 1.0 Å, Ti at 1.3 Å, Ti at 2.3 Å", "on_the_relaxed_bare_face": "each element's outermost atom lies at a depth of 0.0 Å for Ge and 1.1 Å for Ti", "note": "The lattice lengths are the unstrained crystal's, and the bare levels the strained film's.", "bare_work_function_eV": 4.47}, "fit": "4 cells of TiGe₂(111) on 6 of PrOI(001), with [2-1-1] along [100], in 101.1 Å² and 144 atoms; the film is strained by +3.8% and +0.4% in the plane and −0.5% along its normal", "values": {"electron_barrier_eV": 1.82, "hole_barrier_eV": 2.5, "work_of_separation_J_per_m2": 0.26, "shortest_distance_across_A": 3.63, "interface_dipole_eV": 0.22}, "standard_errors": {}, "definitions": {"electron_barrier_eV": "The substrate's conduction edge less the Fermi level.", "hole_barrier_eV": "The Fermi level less the substrate's valence edge.", "work_of_separation_J_per_m2": "The energy to part the interface into two relaxed slabs, with the film still strained.", "shortest_distance_across_A": "The shortest distance between an atom of the substrate and one of the film.", "interface_dipole_eV": "How far joining raises the film's levels against the substrate's, from where a common vacuum level puts them."}, "search": ["the learned potential PET-MAD, with D3's dispersion, relaxed 32 placings, and has a work of separation of 0.32 J/m² for this one", "PrOI ends, before relaxing and in one cell of its face, in I, Pr at 1.9 Å", "TiGe₂ ends, before relaxing and in one cell of its face, in Ge, Ge at 1.0 Å, Ti at 1.3 Å, Ti at 2.3 Å", "the potential has no spin, and was given La in place of Pr"], "other_endings": [], "bonding": "shortest distance across 3.63 Å (Ge–I, the film's atom first); contacts within 1.17 times their covalent radii and 0.7 Å of both atoms' shortest: none", "structure": {"cell_A": [[8.209, 0.0, 0.0], [0.0, 12.314, 0.0], [0.0, 0.0, 43.2]], "symbols": "I Pr O O Pr I I Pr O O Pr I I Pr O O Pr I I Pr O O Pr I I Pr O O Pr I I Pr O O Pr I I Pr O O Pr I I Pr O O Pr I I Pr O O Pr I I Pr O O Pr I I Pr O O Pr I I Pr O O Pr I Ge Ge Ti Ti Ge Ge Ge Ge Ti Ti Ge Ge Ge Ge Ti Ti Ge Ge Ge Ge Ti Ti Ge Ge Ge Ge Ti Ti Ge Ge Ge Ge Ti Ti Ge Ge Ge Ge Ti Ti Ge Ge Ge Ge Ti Ti Ge Ge Ge Ge Ti Ti Ge Ge Ge Ge Ti Ti Ge Ge Ge Ge Ti Ti Ge Ge Ge Ge Ti Ti Ge Ge", "substrate_atoms": 72, "positions_from_the_learned_potential_A": [[2.05, 12.31, 7.04], [0.0, 2.05, 8.97], [0.0, 12.31, 10.18], [2.06, 2.05, 10.18], [2.05, 0.0, 11.4], [0.0, 2.05, 13.28], [2.05, 0.0, 16.4], [0.0, 2.05, 18.28], [0.0, 12.31, 19.5], [2.06, 2.05, 19.5], [2.05, 12.31, 20.7], [8.19, 2.05, 22.62], [2.05, 4.1, 7.04], [0.0, 6.15, 8.97], [0.0, 4.1, 10.18], [2.06, 6.15, 10.18], [2.05, 4.1, 11.4], [0.0, 6.16, 13.28], [2.05, 4.1, 16.4], [0.0, 6.16, 18.28], [0.0, 4.11, 19.51], [2.05, 6.15, 19.5], [2.06, 4.11, 20.7], [0.02, 6.17, 22.65], [2.05, 8.21, 7.04], [0.0, 10.26, 8.97], [0.0, 8.21, 10.18], [2.06, 10.26, 10.18], [2.05, 8.21, 11.4], [0.0, 10.26, 13.28], [2.05, 8.21, 16.4], [0.0, 10.26, 18.28], [0.0, 8.21, 19.5], [2.05, 10.26, 19.5], [2.05, 8.21, 20.7], [0.01, 10.25, 22.64], [6.16, 12.31, 7.04], [4.11, 2.05, 8.97], [4.11, 12.31, 10.18], [6.16, 2.05, 10.18], [6.16, 0.0, 11.4], [4.1, 2.05, 13.28], [6.16, 0.0, 16.4], [4.1, 2.05, 18.28], [4.11, 12.31, 19.51], [6.16, 2.05, 19.5], [6.16, 0.0, 20.7], [4.14, 2.05, 22.63], [6.16, 4.1, 7.04], [4.11, 6.15, 8.97], [4.11, 4.1, 10.18], [6.16, 6.15, 10.18], [6.16, 4.1, 11.4], [4.1, 6.16, 13.28], [6.16, 4.1, 16.4], [4.1, 6.16, 18.28], [4.11, 4.11, 19.5], [6.16, 6.16, 19.5], [6.16, 4.11, 20.7], [4.1, 6.18, 22.62], [6.16, 8.21, 7.04], [4.11, 10.26, 8.97], [4.11, 8.21, 10.18], [6.16, 10.26, 10.18], [6.16, 8.21, 11.4], [4.1, 10.26, 13.28], [6.16, 8.21, 16.4], [4.1, 10.26, 18.28], [4.11, 8.21, 19.5], [6.16, 10.26, 19.5], [6.16, 8.21, 20.7], [4.08, 10.25, 22.65], [0.66, 5.59, 36.16], [0.52, 8.23, 35.56], [2.86, 7.02, 35.14], [2.15, 3.94, 34.26], [0.46, 6.0, 33.74], [3.74, 5.94, 32.97], [2.13, 8.03, 32.63], [1.3, 4.93, 31.6], [7.81, 6.98, 31.34], [2.86, 6.96, 30.33], [1.15, 8.99, 30.06], [0.31, 5.92, 29.03], [2.79, 4.92, 28.68], [2.0, 7.91, 27.92], [4.44, 6.91, 27.4], [7.86, 6.89, 26.49], [2.02, 5.68, 26.09], [1.9, 8.3, 25.5], [0.66, 11.74, 36.16], [0.52, 2.07, 35.56], [2.86, 0.86, 35.14], [2.15, 10.09, 34.26], [0.46, 12.16, 33.74], [3.74, 12.1, 32.97], [2.13, 1.88, 32.63], [1.3, 11.09, 31.6], [7.81, 0.82, 31.34], [2.87, 0.79, 30.34], [1.16, 2.83, 30.08], [0.31, 12.07, 29.05], [2.79, 11.09, 28.65], [2.01, 1.73, 27.98], [4.47, 0.77, 27.42], [7.89, 0.76, 26.55], [2.02, 11.84, 26.04], [1.9, 2.14, 25.57], [4.76, 8.67, 36.16], [4.62, 11.31, 35.56], [6.97, 10.1, 35.14], [6.25, 7.01, 34.26], [4.57, 9.08, 33.74], [7.84, 9.02, 32.97], [6.23, 11.11, 32.63], [5.4, 8.01, 31.6], [3.71, 10.06, 31.34], [6.97, 10.03, 30.33], [5.27, 12.07, 30.07], [4.41, 9.0, 29.03], [6.89, 8.01, 28.64], [6.11, 10.97, 27.94], [0.35, 10.02, 27.4], [3.78, 10.0, 26.49], [6.13, 8.76, 26.04], [6.04, 11.4, 25.54], [4.76, 2.51, 36.16], [4.62, 5.15, 35.56], [6.97, 3.94, 35.14], [6.25, 0.86, 34.26], [4.57, 2.92, 33.74], [7.84, 2.86, 32.97], [6.23, 4.95, 32.63], [5.4, 1.85, 31.6], [3.71, 3.9, 31.34], [6.97, 3.89, 30.34], [5.26, 5.91, 30.06], [4.42, 2.84, 29.06], [6.9, 1.84, 28.69], [6.12, 4.82, 27.95], [0.35, 3.83, 27.41], [3.76, 3.81, 26.56], [6.12, 2.6, 26.1], [5.97, 5.19, 25.52]], "relaxed_positions_A": [[2.05, 12.31, 7.04], [0.0, 2.05, 8.97], [0.0, 12.31, 10.18], [2.06, 2.05, 10.18], [2.05, 0.0, 11.4], [0.0, 2.05, 13.28], [2.05, 0.0, 16.4], [0.0, 2.05, 18.28], [0.0, 12.31, 19.46], [2.05, 2.05, 19.46], [2.05, 12.31, 20.64], [8.2, 2.06, 22.5], [2.05, 4.1, 7.04], [0.0, 6.15, 8.97], [0.0, 4.1, 10.18], [2.06, 6.15, 10.18], [2.05, 4.1, 11.4], [0.0, 6.16, 13.28], [2.05, 4.1, 16.4], [0.0, 6.16, 18.28], [0.0, 4.11, 19.46], [2.05, 6.16, 19.46], [2.05, 4.11, 20.64], [0.01, 6.16, 22.51], [2.05, 8.21, 7.04], [0.0, 10.26, 8.97], [0.0, 8.21, 10.18], [2.06, 10.26, 10.18], [2.05, 8.21, 11.4], [0.0, 10.26, 13.28], [2.05, 8.21, 16.4], [0.0, 10.26, 18.28], [-0.0, 8.21, 19.46], [2.05, 10.26, 19.46], [2.05, 8.21, 20.63], [0.01, 10.25, 22.53], [6.16, 12.31, 7.04], [4.11, 2.05, 8.97], [4.11, 12.31, 10.18], [6.16, 2.05, 10.18], [6.16, 0.0, 11.4], [4.1, 2.05, 13.28], [6.16, 0.0, 16.4], [4.1, 2.05, 18.28], [4.11, 12.31, 19.46], [6.16, 2.05, 19.46], [6.16, -0.0, 20.63], [4.13, 2.04, 22.52], [6.16, 4.1, 7.04], [4.11, 6.15, 8.97], [4.11, 4.1, 10.18], [6.16, 6.15, 10.18], [6.16, 4.1, 11.4], [4.1, 6.16, 13.28], [6.16, 4.1, 16.4], [4.1, 6.16, 18.28], [4.1, 4.1, 19.46], [6.16, 6.16, 19.46], [6.16, 4.11, 20.63], [4.11, 6.17, 22.52], [6.16, 8.21, 7.04], [4.11, 10.26, 8.97], [4.11, 8.21, 10.18], [6.16, 10.26, 10.18], [6.16, 8.21, 11.4], [4.1, 10.26, 13.28], [6.16, 8.21, 16.4], [4.1, 10.26, 18.28], [4.11, 8.21, 19.46], [6.16, 10.26, 19.46], [6.16, 8.21, 20.64], [4.09, 10.26, 22.51], [0.62, 5.59, 36.23], [0.48, 8.23, 35.63], [2.83, 7.02, 35.2], [2.11, 3.94, 34.32], [0.43, 6.01, 33.8], [3.7, 5.95, 33.03], [2.09, 8.04, 32.69], [1.26, 4.93, 31.66], [7.78, 6.98, 31.4], [2.86, 6.98, 30.38], [1.14, 8.99, 30.1], [0.33, 5.94, 29.1], [2.76, 4.94, 28.72], [2.03, 7.94, 27.95], [4.43, 6.91, 27.5], [7.87, 6.89, 26.57], [2.0, 5.64, 26.1], [1.89, 8.28, 25.53], [0.62, 11.75, 36.23], [0.48, 2.08, 35.63], [2.83, 0.87, 35.2], [2.11, 10.1, 34.32], [0.43, 12.16, 33.8], [3.7, 12.1, 33.03], [2.09, 1.88, 32.69], [1.26, 11.09, 31.66], [7.78, 0.83, 31.4], [2.86, 0.82, 30.39], [1.14, 2.83, 30.11], [0.33, 12.09, 29.11], [2.77, 11.09, 28.71], [2.02, 1.76, 27.99], [4.42, 0.76, 27.51], [7.88, 0.74, 26.6], [2.0, 11.8, 26.08], [1.92, 2.11, 25.58], [4.72, 8.67, 36.23], [4.58, 11.31, 35.63], [6.93, 10.1, 35.2], [6.22, 7.02, 34.32], [4.53, 9.08, 33.8], [7.81, 9.03, 33.03], [6.19, 11.11, 32.69], [5.36, 8.01, 31.66], [3.67, 10.06, 31.4], [6.97, 10.05, 30.38], [5.25, 12.06, 30.1], [4.43, 9.01, 29.1], [6.87, 8.01, 28.71], [6.12, 11.0, 27.96], [0.32, 9.99, 27.5], [3.78, 9.98, 26.57], [6.11, 8.73, 26.07], [6.02, 11.38, 25.55], [4.72, 2.51, 36.23], [4.58, 5.15, 35.63], [6.93, 3.94, 35.2], [6.22, 0.86, 34.32], [4.53, 2.93, 33.8], [7.81, 2.87, 33.03], [6.19, 4.96, 32.69], [5.36, 1.86, 31.66], [3.67, 3.91, 31.4], [6.97, 3.9, 30.39], [5.24, 5.91, 30.11], [4.43, 2.86, 29.11], [6.87, 1.85, 28.73], [6.13, 4.86, 27.97], [0.32, 3.83, 27.51], [3.76, 3.81, 26.6], [6.11, 2.56, 26.11], [6.0, 5.18, 25.56]], "largest_force_eV_per_A": 0.062}, "run_times": ["structure search with the learned potential PET-MAD and D3 (144 atoms): 222 s on 16 vCPUs (AMD EPYC).", "r²SCAN+rVV10 potentials and edges of a bulk crystal in our DFT code (6 atoms): 8 s on 16 vCPUs (Intel Xeon).", "HSE06 band edges of a bulk crystal in our DFT code (6 atoms): 26 s on 16 vCPUs (AMD EPYC).", "r²SCAN+rVV10 relaxation of a slab in our DFT code, 3 runs (72 to 144 atoms): 116 to 462 s each on 16 vCPUs (Intel Xeon).", "r²SCAN+rVV10 single point of a slab in our DFT code (144 atoms): 318 s on 60 vCPUs (Intel Xeon).", "r²SCAN+rVV10 single point of a slab in our DFT code, 2 runs (72 atoms): 78 to 139 s each on 16 vCPUs (Intel Xeon)."]}